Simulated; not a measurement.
{"property": "nucleation of a metal on a surface: a small cluster, flat against heaped", "metal": "Ru", "atoms": 2, "substrate": "Mo(110)", "series": ["Ru clusters on Mo(110), by the number of atoms", "Clusters of 2 atoms on Mo(110), by the metal", "Clusters of 2 Ru atoms, by the substrate"], "slab": "The slab was cut from the bulk crystal, and its lowest 48 atoms are held. Its cell has 96 atoms.", "method": "Plane-wave PAW DFT, with a dipole correction, a 3×3 k-mesh and 0.15 eV of Gaussian smearing, from which the energies are extrapolated to none. r²SCAN+rVV10 (cutoff 450 eV) chose the structures. RPBE (420 eV) and PBEsol (420 eV) relaxed those again wherever they give a value, with no wider search. Each of these has its own lattice constant. In the DFT code each final energy had a search for lower electronic states with collinear spins, which doesn't try every magnetic order. There is no spin–orbit, zero-point or thermal term, and no vibrations were calculated. The free atom is in each method's lowest state, which needn't be the real atom's.", "search": "The learned potentials PET-MAD-S v1.6.0 and PET-OMat-S v1.0.0 (with D3) relaxed 200 random, grown and altered starts, and any that split or came within 4.3 Å of its periodic image was dropped. r²SCAN+rVV10 at 450 eV on a 2×2 k-mesh shifted off Γ began to relax 6 of their low structures, and went on with 2, of which 1 had the full settings. A potential also chose some of the relaxations' steps, but every structure here ends on DFT's own forces (at most 0.06 eV/Å, or 0.08 in the other relaxed methods).", "definitions": "A cluster is heaped if an atom sits on top of others, or stands over 1.2 Å above one and clearly further from the slab, so an upright one counts. Any other is called flat, and can be tilted, puckered or even three-dimensional. Either may be a saddle. One under which a bond of the slab has parted counts apart, as reacted. Reactions, alloying and defects weren't searched for. But for their difference, the energies are of the lower of flat and heaped, and a positive binding is a gain.", "known_errors": "This method missed our own marks against measurements. In r²SCAN+rVV10, dimers' binding on metals had a median error of 47% (0.09 eV; always guessing the measured median gives 34%), too strong in 6 of 14, with the right sign in 10 of 11 changes over 0.1 eV. Lone atoms' binding, nearly all on metals, had a median error of 26% (0.53 eV; always guessing the measured median gives 15%), too strong in 21 of 26, with the right sign in 48 of 62 changes over 0.1 eV. Whether the flat cluster of six is the lower gave the observed wetting in 50 of 59 pairs, and wrongly said 'wets' in 9 and 'does not wet' in 0, while guessing that metals alone are wetted gets 50. No nitride, silica or passivated face was among these. A search of twice the effort from another seed, on 25 random pairs of this sort, ended over 0.1 eV lower for 8 of 129 structures and as much higher for 1 (by at most 1.2 eV, or 11% of that one's binding against free atoms). It found 6 forms that the first hadn't, and missed 3. With a denser mesh (and a metal one layer thicker) or a wider sheet, the binding per atom of 12 clusters of four against free atoms moved by at most 0.09 eV (2%). Heaped less flat moved by at most 0.11 eV (10% of its mean size), but for one case whose new search missed the lowest heap, by 2.0 eV.", "energies_eV": {"binding per atom, against lone adatoms": {"r²SCAN+rVV10": -0.01, "RPBE": -0.04, "PBEsol": 0.02}, "binding of the last atom, against a lone adatom": {"r²SCAN+rVV10": -0.03, "RPBE": -0.07, "PBEsol": 0.03}, "energy per atom over the bulk metal": {"r²SCAN+rVV10": 0.48, "RPBE": 0.24, "PBEsol": 0.55}, "binding per atom, against free atoms": {"r²SCAN+rVV10": 6.19, "RPBE": 5.73, "PBEsol": 7.22}}, "agreement_on_the_sign": {"binding per atom, against lone adatoms": "too close to tell, as a value is within 0.04 eV of zero"}, "forms_not_found": {"heaped": "The potentials' search gave no heaped structure, so DFT tried none."}, "structures_in_r²SCAN+rVV10": {"surface_cell_ang": [[10.89, -7.7], [7.26, 10.27]], "flat": {"shape": "a line", "raised_atoms": 0, "distances_between_neighbours_ang": [2.84], "each_atom's_nearest_in_the_slab_ang": ["Mo 2.35, Mo 2.44", "Mo 2.35, Mo 2.44"], "heights_over_the_clean_slab's_highest_atom_but_H_ang": [1.81, 1.81], "largest_move_of_a_slab_atom_but_H_ang": 0.12, "bader_charge_e": -1.11, "atoms'_Hirshfeld_moments_muB": [0.0, 0.0], "moment_of_the_cell_muB": 0.0, "work_function_eV": 4.49, "binding_within_the_cluster_lifted_off_and_frozen_eV": 1.56, "binding_of_that_frozen_cluster_to_the_slab_eV": 10.82, "distance_to_its_periodic_image_ang": 11.1, "atoms_from_its_middle_ang": ["Ru -0.42 1.36 0.00", "Ru 0.42 -1.36 0.00"], "nearest_slab_atoms_ang": ["Mo 0.49 2.63 -1.76", "Mo -0.49 -2.63 -1.76", "Mo -1.39 -0.04 -1.74", "Mo 1.39 0.04 -1.74", "Mo 2.24 -2.50 -1.72", "Mo -2.24 2.50 -1.72"]}}, "lone_adatom": {"binding_against_the_free_atom_eV": {"r²SCAN+rVV10": 6.21, "RPBE": 5.77, "PBEsol": 7.2}, "in_r²SCAN+rVV10": {"each_atom's_nearest_in_the_slab_ang": ["Mo 2.36, Mo 2.36"], "heights_over_the_clean_slab's_highest_atom_but_H_ang": [1.79], "largest_move_of_a_slab_atom_but_H_ang": 0.07, "bader_charge_e": -0.61, "atoms'_Hirshfeld_moments_muB": [0.0], "moment_of_the_cell_muB": 0.0, "work_function_eV": 4.57}}, "free_atom's_unpaired_electrons": {"r²SCAN+rVV10": 4.0, "RPBE": 4.0, "PBEsol": 4.0}, "bulk_metal_cohesive_energy_eV": {"r²SCAN+rVV10": 6.67, "RPBE": 5.98, "PBEsol": 7.77}, "clean_slab_in_r²SCAN+rVV10": {"work_function_eV": 4.75}, "run_times": ["search for a cluster's structures on the learned potential PET-MAD-S v1.6.0, 2 runs (97 to 98 atoms): 254 to 414 s each on 8 vCPUs (AMD EPYC).", "search for a cluster's structures on the learned potential PET-OMat-S v1.0.0, 2 runs (97 to 98 atoms): 155 to 337 s each on 8 vCPUs (AMD EPYC).", "r²SCAN+rVV10 points of a first look at a cluster (first steps chosen on PET-MAD-S v1.6.0, corrected to them), in the DFT code, 5 runs (97 to 98 atoms): 419 to 570 s each on 16 vCPUs (AMD EPYC, Intel Xeon).", "r²SCAN+rVV10 points of a first look at a cluster (first steps chosen on PET-OMat-S v1.0.0, corrected to them), in the DFT code, 3 runs (97 to 98 atoms): 373 to 478 s each on 16 vCPUs (AMD EPYC).", "r²SCAN+rVV10 points that relax a cluster (first steps chosen on PET-MAD-S v1.6.0, corrected to them), in the DFT code, 3 runs (97 to 98 atoms): 138 to 141 s each on 8 vCPUs (AMD EPYC).", "r²SCAN+rVV10 points that relax a cluster, with the search for lower states (first steps chosen on PET-MAD-S v1.6.0, corrected to them), in the DFT code, 2 runs (97 to 98 atoms): 550 to 932 s each on 32 vCPUs (AMD EPYC).", "RPBE points that relax a cluster, with the search for lower states (first steps chosen on PET-MAD-S v1.6.0, corrected to them), in the DFT code, 2 runs (97 to 98 atoms): 238 to 346 s each on 32 vCPUs (AMD EPYC).", "PBEsol points that relax a cluster, with the search for lower states (first steps chosen on PET-MAD-S v1.6.0, corrected to them), in the DFT code, 2 runs (97 to 98 atoms): 337 to 439 s each on 32 vCPUs (AMD EPYC, Intel Xeon).", "r²SCAN+rVV10 single points of a cluster lifted off its slab, with the search for lower states, in the DFT code (2 atoms): 318 s on 8 vCPUs (AMD EPYC).", "r²SCAN+rVV10 relaxation of a bulk metal in the DFT code, 2 runs (1 to 2 atoms): 9 to 12 s each on 8 vCPUs (AMD EPYC).", "r²SCAN+rVV10 relaxation of a clean slab (96 atoms): 973 s on 16 vCPUs (AMD EPYC).", "test of whether clusters break a slab's bonds, on the learned potential PET-MAD-S v1.6.0 (100 atoms): 114 s on 4 vCPUs (AMD EPYC).", "test of whether clusters break a slab's bonds, on the learned potential PET-OMat-S v1.0.0 (100 atoms): 125 s on 4 vCPUs (AMD EPYC).", "RPBE relaxation of a bulk metal in the DFT code, 2 runs (1 to 2 atoms): 7 to 8 s each on 8 vCPUs (AMD EPYC).", "RPBE relaxation of a clean slab, 2 runs (96 atoms): 52 to 406 s each on 16 vCPUs (AMD EPYC).", "PBEsol relaxation of a bulk metal in the DFT code, 2 runs (1 to 2 atoms): 7 to 8 s each on 8 vCPUs (AMD EPYC).", "PBEsol relaxation of a clean slab, 2 runs (96 atoms): 48 to 577 s each on 16 vCPUs (AMD EPYC).", "r²SCAN+rVV10 single point of a clean slab, with the search for lower states, in the DFT code (96 atoms): 891 s on 16 vCPUs (AMD EPYC).", "r²SCAN+rVV10 states of a free atom in the DFT code (1 atoms): 40 s on 8 vCPUs (AMD EPYC).", "RPBE single point of a clean slab, with the search for lower states, in the DFT code (96 atoms): 519 s on 16 vCPUs (AMD EPYC).", "RPBE states of a free atom in the DFT code (1 atoms): 16 s on 8 vCPUs (AMD EPYC).", "PBEsol single point of a clean slab, with the search for lower states, in the DFT code (96 atoms): 446 s on 16 vCPUs (AMD EPYC).", "PBEsol states of a free atom in the DFT code (1 atoms): 14 s on 8 vCPUs (AMD EPYC)."]}